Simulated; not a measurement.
{"material": "P2₁/m Nb₂Se₃(10-1) on P2₁ HfZrO₄(001) [ferroelectric hafnia (100)]", "family": "metals on semiconductors and insulators", "design": {"substrate": "HfZrO4 P2_1", "film": "Nb2Se3", "fit": 1}, "method": "One abrupt interface between two stoichiometric slabs in vacuum, at 0 K, with the film strained to the substrate. Indices are on the axes of each space group's standard setting. Each crystal was relaxed beforehand in r²SCAN+rVV10 in VASP. The learned potential PET-MAD ranked its faces and endings, and with D3 chose the arrangement, and but for magnetic metals and some other magnets set the film's thinning and inner displacements and each slab's far face, which DFT holds as they are. r²SCAN+rVV10 in our DFT code (PAW, 480 eV, dipole correction) relaxed up to 6 Å on each side of the interface, and the same atoms of each slab alone, for up to three pairs of endings. The values are those of the pair with the highest work of separation less the cost of its two cuts, which is the potential's less what the bare slabs gain in DFT. Band edges are those of the unstrained bulk crystals in HSE06, plus any spin–orbit shift from r²SCAN in VASP, lined up by the atoms' potentials in each slab's middle, and followed to the interface along any field there.", "check_against_measurements": {"summary": "The barriers were compared with published measurements on 249 pairs, whatever face was measured and with a pair's two barriers related by its measured gap, and were 0.45 eV off for electrons and 0.53 for holes (root mean square), with the largest misses on wide gaps. Their differences between two substrates under one metal beat predicting none, though for electrons only narrowly without the gaps of over 5 eV, but those between two metals on one substrate didn't: they were 0.44 eV off against 0.38, though 70% of those measured at 0.2 eV or more had the right sign. The works were compared with those of 62 pairs, mostly from liquid drops on ceramics or glass and then raised by 28% (the median by which the solid metals' calculated surface energies exceed their liquids' measured surface tensions), and were 0.76 J/m² too high on average, most of all on nitrides, SiC and diamond, and their differences were worse than predicting none (1.04 against 0.54 J/m²). The dipole is unchecked. Where two metals' barriers were calculated to differ by 0.65 eV or more, the measured difference was typically a third of that, so a ranking of metals is the calculation's, and may not hold in real contacts. The 25 electron barriers that were calculated at 0.6 eV or less, with 1.5 eV or more for holes, were 0.5 eV too low on average. About a fifth of the library was added after this comparison: most of its magnets, ordered alloys and semimetals, every crystal of over 24 atoms, and those with Pr, Nd or a noble gas. Eleven electron barriers with those metals, seven of them Cr's, were then 0.77 eV off, or 0.43 without Cr on BN, which was 2.2 eV too low. Three more were stopped unfinished.", "properties": {"electron barrier": {"bar": "missed, with an error in a change of substrate of 0.63 eV, against a bar of 0.40 and 1.31 for predicting no change", "least_change_taken_as_resolved": "0.65 eV"}, "hole barrier": {"bar": "missed, with an error in a change of substrate of 0.80 eV, against a bar of 0.40 and 1.71 for predicting no change", "least_change_taken_as_resolved": "0.8 eV"}}, "failed": {"a barrier's change between two metals on one substrate": "an error of 0.44 eV, against a bar of 0.40 and 0.38 for predicting no change", "work of separation": "an error in a change of 1.04 J/m², against a bar of 0.45 and 0.54 for predicting no change"}}, "known_limit": "Against measurements of liquid metals on crystals with a gap, this method's works of separation did worse than predicting no change. They are those of ideal, clean faces, and can be many times the measured ones, above all on diamond, SiC and nitrides.", "warnings": ["Under this face, HfZrO₄'s ordered cell has planes with unlike shares of Hf and Zr, where a random alloy's are alike. So its bare levels and the values belong to this ordering and ending, and needn't be the alloy's.", "HfZrO₄ is a small ordered cell, which stands for a crystal whose mixed atoms are usually disordered. Its gap and band edges may differ from a random one's by a few tenths of an eV.", "Nothing tests how far the two crystals would react in time, or whether this interface could be grown. Other faces, endings or oxygen contents can give very different values."], "caution": "Some of these results are doubtful; see the notes after them.", "substrate": {"formula": "HfZrO4", "space_group": "P2_1", "lattice_lengths_A": [5.039, 5.06, 5.247], "face": "(001)", "cells_in_the_ending": 1, "outer_planes_before_relaxing": "O, O at 0.5 Å, Zr at 1.1 Å, Zr at 1.4 Å (the cut goes through a plane of O₂, and leaves it partly filled, with O)", "on_the_relaxed_bare_face": "each element's outermost atom lies at a depth of 0.0 Å for O, 0.9 Å for Zr and 3.5 Å for Hf", "hse06_gap_eV": 5.72, "r2scan_rvv10_gap_without_spin_orbit_coupling_eV": 4.6, "spin_orbit_coupling_included": true, "bare_ionisation_energy_eV": 8.51, "bare_electron_affinity_eV": 2.79}, "film": {"formula": "Nb2Se3", "space_group": "P2_1/m", "lattice_lengths_A": [6.554, 3.453, 9.237], "face": "(10-1)", "cells_in_the_ending": 1, "outer_planes_before_relaxing": "Se₂, NbSe at 0.6 Å, Nb₂ at 1.8 Å, NbSe at 3.1 Å", "on_the_relaxed_bare_face": "each element's outermost atom lies at a depth of 0.0 Å for Se and 1.0 Å for Nb", "note": "The lattice lengths are the unstrained crystal's, and the bare levels the strained film's.", "bare_work_function_eV": 4.85}, "fit": "3 cells of Nb₂Se₃(10-1) on 4 of HfZrO₄(001), with [101] along [100], in 102.0 Å² and 252 atoms; the film is strained by +1.1% and −2.3% in the plane and +0.7% along its normal", "values": {"electron_barrier_eV": 2.13, "hole_barrier_eV": 3.59, "work_of_separation_J_per_m2": 0.58, "shortest_distance_across_A": 2.15, "interface_dipole_eV": -0.07}, "standard_errors": {}, "definitions": {"electron_barrier_eV": "The substrate's conduction edge less the Fermi level.", "hole_barrier_eV": "The Fermi level less the substrate's valence edge.", "work_of_separation_J_per_m2": "The energy to part the interface into two relaxed slabs, with the film still strained.", "shortest_distance_across_A": "The shortest distance between an atom of the substrate and one of the film.", "interface_dipole_eV": "How far joining raises the film's levels against the substrate's, from where a common vacuum level puts them."}, "search": ["the learned potential PET-MAD, with D3's dispersion, relaxed 64 placings of 2 pairs of endings, and has a work of separation of 0.66 J/m² for this one", "HfZrO₄ ends, before relaxing and in one cell of its face, in O, O at 0.5 Å, Zr at 1.1 Å, Zr at 1.4 Å (the cut goes through a plane of O₂, and leaves it partly filled, with O)", "Nb₂Se₃ ends, before relaxing and in one cell of its face, in Se₂, NbSe at 0.6 Å, Nb₂ at 1.8 Å, NbSe at 3.1 Å", "HfZrO₄'s indices are on its ordered cell's axes, and its (001) is the (100) face of its parent ferroelectric hafnia"], "other_endings": ["in the same DFT with HfZrO₄ ending in O, O at 0.5 Å, Hf at 1.0 Å, Hf at 1.4 Å (the cut goes through a plane of O₂, and leaves it partly filled, with O), which ranks 0.24 J/m² behind: electron barrier 2.11 eV, hole barrier 3.61 eV, dipole −0.28 eV and work of separation 0.34 J/m², with a bare ionisation energy of 8.74 eV for HfZrO₄ and Se–O nearest across (its joined cell's furthest atom, of O, moved 0.79 Å)"], "bonding": "shortest distance across 2.15 Å (Nb–O, the film's atom first); contacts within 1.17 times their covalent radii and 0.7 Å of both atoms' shortest: Nb–O 2.9 per nm² at 2.15–2.41 Å, Se–Zr 6.9 per nm² at 2.81–3.36 Å", "structure": {"cell_A": [[10.079, 0.0, 0.0], [0.0, 10.121, 0.0], [0.0, 0.0, 46.08]], "symbols": "O O Hf Hf O O O O Zr Zr O O O O Hf Hf O O O O Zr Zr O O O O Hf Hf O O O O Zr Zr O O O O Hf Hf O O O O Zr Zr O O O O Hf Hf O O O O Zr Zr O O O O Hf Hf O O O O Zr Zr O O O O Hf Hf O O O O Zr Zr O O O O Hf Hf O O O O Zr Zr O O O O Hf Hf O O O O Zr Zr O O O O Hf Hf O O O O Zr Zr O O O O Hf Hf O O O O Zr Zr O O O O Hf Hf O O O O Zr Zr O O O O Hf Hf O O O O Zr Zr O O O O Hf Hf O O O O Zr Zr O O O O Hf Hf O O O O Zr Zr O O O O Hf Hf O O O O Zr Zr O O Se Se Se Nb Nb Nb Nb Se Se Se Se Se Se Nb Nb Nb Nb Se Se Se Se Se Se Nb Nb Nb Nb Se Se Se Se Se Se Nb Nb Nb Nb Se Se Se Se Se Se Nb Nb Nb Nb Se Se Se Se Se Se Nb Nb Nb Nb Se Se Se", "substrate_atoms": 192, "positions_from_the_learned_potential_A": [[5.05, 1.22, 7.08], [2.49, 3.9, 7.27], [1.21, 2.5, 8.01], [3.81, 5.09, 8.19], [2.71, 1.57, 8.87], [0.1, 3.77, 9.11], [0.1, 1.25, 9.66], [2.78, 4.21, 10.0], [3.83, 2.51, 10.62], [1.19, 5.07, 10.91], [2.17, 1.77, 11.5], [4.86, 3.79, 11.93], [4.84, 1.26, 12.24], [2.17, 4.34, 12.71], [1.16, 2.52, 13.24], [3.87, 5.05, 13.57], [2.86, 1.8, 14.09], [0.2, 3.78, 14.62], [0.19, 1.25, 14.79], [2.89, 4.36, 15.33], [3.86, 2.51, 15.86], [1.18, 5.04, 16.19], [2.14, 1.83, 16.72], [4.84, 3.78, 17.27], [4.83, 1.25, 17.43], [2.17, 4.34, 17.96], [1.16, 2.52, 18.48], [3.87, 5.05, 18.82], [2.86, 1.8, 19.34], [0.2, 3.78, 19.87], [0.19, 1.25, 20.04], [2.9, 4.36, 20.58], [3.86, 2.51, 21.11], [1.18, 5.04, 21.44], [2.14, 1.83, 21.97], [4.87, 3.78, 22.5], [4.81, 1.24, 22.72], [2.26, 4.29, 23.21], [1.19, 2.55, 23.68], [3.88, 5.0, 24.18], [2.74, 1.64, 24.72], [0.24, 3.93, 25.02], [0.25, 1.31, 25.15], [3.05, 4.18, 25.95], [4.68, 2.84, 26.75], [1.31, 4.85, 26.73], [3.15, 1.9, 27.51], [5.6, 4.46, 27.77], [5.05, 6.28, 7.08], [2.49, 8.96, 7.27], [1.21, 7.56, 8.01], [3.81, 0.03, 8.19], [2.71, 6.63, 8.87], [0.1, 8.83, 9.11], [0.1, 6.31, 9.66], [2.78, 9.27, 10.0], [3.83, 7.57, 10.62], [1.19, 0.0, 10.91], [2.17, 6.83, 11.5], [4.86, 8.85, 11.93], [4.84, 6.32, 12.24], [2.17, 9.4, 12.71], [1.16, 7.58, 13.24], [3.87, 10.11, 13.57], [2.86, 6.87, 14.09], [0.2, 8.84, 14.62], [0.19, 6.31, 14.79], [2.89, 9.42, 15.33], [3.86, 7.57, 15.86], [1.18, 10.1, 16.19], [2.14, 6.89, 16.72], [4.84, 8.84, 17.27], [4.83, 6.31, 17.43], [2.17, 9.4, 17.96], [1.16, 7.58, 18.48], [3.87, 10.11, 18.82], [2.86, 6.87, 19.34], [0.2, 8.84, 19.87], [0.19, 6.31, 20.04], [2.9, 9.42, 20.58], [3.86, 7.57, 21.11], [1.18, 10.1, 21.44], [2.14, 6.89, 21.97], [4.88, 8.84, 22.52], [4.81, 6.31, 22.78], [2.23, 9.38, 23.25], [1.22, 7.67, 23.68], [3.91, 0.04, 24.16], [2.65, 6.72, 24.72], [9.92, 8.64, 24.92], [10.03, 6.33, 26.34], [2.89, 9.41, 25.96], [3.69, 7.59, 26.48], [1.74, 0.92, 26.59], [2.51, 6.39, 27.43], [5.1, 8.29, 27.83], [0.01, 1.22, 7.08], [7.52, 3.9, 7.27], [6.25, 2.5, 8.01], [8.85, 5.09, 8.19], [7.75, 1.57, 8.87], [5.14, 3.77, 9.11], [5.14, 1.25, 9.66], [7.82, 4.21, 10.0], [8.87, 2.51, 10.62], [6.23, 5.07, 10.91], [7.21, 1.77, 11.5], [9.9, 3.79, 11.93], [9.88, 1.26, 12.24], [7.21, 4.34, 12.71], [6.2, 2.52, 13.24], [8.91, 5.05, 13.57], [7.9, 1.8, 14.09], [5.24, 3.78, 14.62], [5.23, 1.25, 14.79], [7.93, 4.36, 15.33], [8.9, 2.51, 15.86], [6.21, 5.04, 16.19], [7.18, 1.83, 16.72], [9.88, 3.78, 17.27], [9.87, 1.25, 17.43], [7.21, 4.34, 17.96], [6.2, 2.52, 18.48], [8.91, 5.05, 18.82], [7.9, 1.8, 19.34], [5.24, 3.78, 19.87], [5.23, 1.25, 20.04], [7.93, 4.36, 20.58], [8.9, 2.51, 21.11], [6.22, 5.04, 21.44], [7.18, 1.83, 21.97], [9.92, 3.79, 22.47], [9.88, 1.25, 22.64], [7.27, 4.27, 23.14], [6.19, 2.52, 23.71], [8.83, 4.98, 24.08], [8.02, 2.04, 24.46], [5.36, 3.82, 25.04], [5.41, 1.26, 25.38], [7.99, 4.26, 26.11], [8.91, 2.41, 26.3], [6.79, 5.83, 26.61], [5.74, 1.28, 27.93], [0.54, 2.83, 27.23], [0.01, 6.28, 7.08], [7.52, 8.96, 7.27], [6.25, 7.56, 8.01], [8.85, 0.03, 8.19], [7.75, 6.63, 8.87], [5.14, 8.83, 9.11], [5.14, 6.31, 9.66], [7.82, 9.27, 10.0], [8.87, 7.57, 10.62], [6.23, 0.0, 10.91], [7.21, 6.83, 11.5], [9.9, 8.85, 11.93], [9.88, 6.32, 12.24], [7.21, 9.4, 12.71], [6.2, 7.58, 13.24], [8.91, 10.11, 13.57], [7.9, 6.87, 14.09], [5.24, 8.84, 14.62], [5.23, 6.31, 14.79], [7.93, 9.42, 15.33], [8.9, 7.57, 15.86], [6.21, 10.1, 16.19], [7.18, 6.89, 16.72], [9.88, 8.84, 17.27], [9.87, 6.31, 17.43], [7.21, 9.4, 17.96], [6.2, 7.58, 18.48], [8.91, 10.11, 18.82], [7.9, 6.87, 19.34], [5.24, 8.84, 19.87], [5.23, 6.31, 20.04], [7.93, 9.42, 20.58], [8.9, 7.57, 21.11], [6.22, 10.1, 21.44], [7.18, 6.89, 21.97], [9.92, 8.87, 22.44], [9.88, 6.32, 22.89], [7.24, 9.37, 23.34], [6.16, 7.57, 23.75], [8.91, 0.1, 24.05], [7.59, 6.47, 24.7], [5.24, 8.85, 25.14], [5.13, 6.37, 25.51], [8.14, 0.23, 26.21], [9.42, 8.23, 26.83], [6.25, 9.78, 26.76], [7.43, 7.86, 26.85], [0.46, 9.76, 27.39], [9.99, 1.21, 38.86], [6.69, 2.9, 39.0], [3.67, 1.22, 38.47], [1.8, 2.91, 38.02], [8.56, 2.9, 37.29], [6.12, 1.21, 37.14], [2.84, 1.21, 35.97], [0.91, 2.9, 35.69], [8.01, 1.21, 35.46], [4.87, 2.9, 35.32], [2.7, 1.21, 33.05], [9.54, 2.91, 32.99], [6.58, 1.21, 32.5], [4.72, 2.93, 32.32], [1.37, 3.05, 31.34], [8.96, 1.33, 31.13], [5.66, 1.23, 30.06], [3.7, 2.91, 30.0], [0.87, 1.2, 29.68], [7.78, 2.88, 29.37], [9.99, 4.59, 38.86], [6.69, 6.27, 39.0], [3.67, 4.59, 38.47], [1.8, 6.28, 38.02], [8.56, 6.27, 37.29], [6.12, 4.58, 37.14], [2.84, 4.59, 35.97], [0.91, 6.27, 35.69], [8.01, 4.59, 35.46], [4.87, 6.27, 35.32], [2.72, 4.6, 33.09], [9.52, 6.23, 32.94], [6.63, 4.58, 32.44], [4.74, 6.25, 32.3], [1.42, 6.29, 31.33], [8.99, 4.52, 31.09], [5.66, 4.52, 30.01], [3.76, 6.26, 29.96], [0.82, 4.64, 29.45], [7.63, 6.25, 29.42], [9.99, 7.96, 38.86], [6.69, 9.65, 39.0], [3.67, 7.96, 38.47], [1.8, 9.65, 38.02], [8.56, 9.65, 37.29], [6.12, 7.96, 37.14], [2.84, 7.96, 35.97], [0.91, 9.65, 35.69], [8.01, 7.96, 35.46], [4.87, 9.64, 35.32], [2.72, 7.93, 33.09], [9.5, 9.66, 32.91], [6.59, 7.95, 32.47], [4.7, 9.63, 32.3], [1.36, 9.42, 31.34], [8.98, 7.91, 31.14], [5.58, 8.07, 30.05], [3.66, 9.71, 29.97], [0.76, 7.88, 29.43], [7.71, 9.63, 29.51]], "relaxed_positions_A": [[5.05, 1.22, 7.08], [2.49, 3.9, 7.27], [1.21, 2.5, 8.01], [3.81, 5.09, 8.19], [2.71, 1.57, 8.87], [0.1, 3.77, 9.11], [0.1, 1.25, 9.66], [2.78, 4.21, 10.0], [3.83, 2.51, 10.62], [1.19, 5.07, 10.91], [2.17, 1.77, 11.5], [4.86, 3.79, 11.93], [4.84, 1.26, 12.24], [2.17, 4.34, 12.71], [1.16, 2.52, 13.24], [3.87, 5.05, 13.57], [2.86, 1.8, 14.09], [0.2, 3.78, 14.62], [0.19, 1.25, 14.79], [2.89, 4.36, 15.33], [3.86, 2.51, 15.86], [1.18, 5.04, 16.19], [2.14, 1.83, 16.72], [4.84, 3.78, 17.27], [4.83, 1.25, 17.43], [2.17, 4.34, 17.96], [1.16, 2.52, 18.48], [3.87, 5.05, 18.82], [2.86, 1.8, 19.34], [0.2, 3.78, 19.87], [0.19, 1.25, 20.04], [2.9, 4.36, 20.58], [3.86, 2.51, 21.11], [1.18, 5.04, 21.44], [2.14, 1.83, 21.97], [4.86, 3.77, 22.49], [4.8, 1.24, 22.7], [2.25, 4.31, 23.2], [1.18, 2.55, 23.68], [3.87, 5.01, 24.19], [2.73, 1.65, 24.7], [0.24, 3.91, 25.0], [0.24, 1.32, 25.14], [3.04, 4.2, 25.93], [4.69, 2.82, 26.75], [1.31, 4.87, 26.7], [3.15, 1.9, 27.47], [5.61, 4.46, 27.75], [5.05, 6.28, 7.08], [2.49, 8.96, 7.27], [1.21, 7.56, 8.01], [3.81, 0.03, 8.19], [2.71, 6.63, 8.87], [0.1, 8.83, 9.11], [0.1, 6.31, 9.66], [2.78, 9.27, 10.0], [3.83, 7.57, 10.62], [1.19, 0.0, 10.91], [2.17, 6.83, 11.5], [4.86, 8.85, 11.93], [4.84, 6.32, 12.24], [2.17, 9.4, 12.71], [1.16, 7.58, 13.24], [3.87, 10.11, 13.57], [2.86, 6.87, 14.09], [0.2, 8.84, 14.62], [0.19, 6.31, 14.79], [2.89, 9.42, 15.33], [3.86, 7.57, 15.86], [1.18, 10.1, 16.19], [2.14, 6.89, 16.72], [4.84, 8.84, 17.27], [4.83, 6.31, 17.43], [2.17, 9.4, 17.96], [1.16, 7.58, 18.48], [3.87, 10.11, 18.82], [2.86, 6.87, 19.34], [0.2, 8.84, 19.87], [0.19, 6.31, 20.04], [2.9, 9.42, 20.58], [3.86, 7.57, 21.11], [1.18, 10.1, 21.44], [2.14, 6.89, 21.97], [4.87, 8.84, 22.49], [4.82, 6.3, 22.76], [2.21, 9.38, 23.23], [1.2, 7.66, 23.71], [3.89, 0.05, 24.16], [2.69, 6.75, 24.69], [9.93, 8.7, 24.9], [10.09, 6.36, 26.1], [2.88, 9.42, 25.94], [3.68, 7.61, 26.49], [1.72, 0.93, 26.58], [2.46, 6.42, 27.4], [5.12, 8.27, 27.79], [0.01, 1.22, 7.08], [7.52, 3.9, 7.27], [6.25, 2.5, 8.01], [8.85, 5.09, 8.19], [7.75, 1.57, 8.87], [5.14, 3.77, 9.11], [5.14, 1.25, 9.66], [7.82, 4.21, 10.0], [8.87, 2.51, 10.62], [6.23, 5.07, 10.91], [7.21, 1.77, 11.5], [9.9, 3.79, 11.93], [9.88, 1.26, 12.24], [7.21, 4.34, 12.71], [6.2, 2.52, 13.24], [8.91, 5.05, 13.57], [7.9, 1.8, 14.09], [5.24, 3.78, 14.62], [5.23, 1.25, 14.79], [7.93, 4.36, 15.33], [8.9, 2.51, 15.86], [6.21, 5.04, 16.19], [7.18, 1.83, 16.72], [9.88, 3.78, 17.27], [9.87, 1.25, 17.43], [7.21, 4.34, 17.96], [6.2, 2.52, 18.48], [8.91, 5.05, 18.82], [7.9, 1.8, 19.34], [5.24, 3.78, 19.87], [5.23, 1.25, 20.04], [7.93, 4.36, 20.58], [8.9, 2.51, 21.11], [6.22, 5.04, 21.44], [7.18, 1.83, 21.97], [9.91, 3.79, 22.45], [9.87, 1.25, 22.63], [7.26, 4.29, 23.13], [6.19, 2.52, 23.71], [8.84, 5.0, 24.1], [8.02, 2.09, 24.46], [5.36, 3.84, 25.03], [5.4, 1.26, 25.34], [8.02, 4.3, 26.11], [8.91, 2.43, 26.31], [6.77, 5.83, 26.6], [5.74, 1.29, 27.89], [0.54, 2.84, 27.22], [0.01, 6.28, 7.08], [7.52, 8.96, 7.27], [6.25, 7.56, 8.01], [8.85, 0.03, 8.19], [7.75, 6.63, 8.87], [5.14, 8.83, 9.11], [5.14, 6.31, 9.66], [7.82, 9.27, 10.0], [8.87, 7.57, 10.62], [6.23, 0.0, 10.91], [7.21, 6.83, 11.5], [9.9, 8.85, 11.93], [9.88, 6.32, 12.24], [7.21, 9.4, 12.71], [6.2, 7.58, 13.24], [8.91, 10.11, 13.57], [7.9, 6.87, 14.09], [5.24, 8.84, 14.62], [5.23, 6.31, 14.79], [7.93, 9.42, 15.33], [8.9, 7.57, 15.86], [6.21, 10.1, 16.19], [7.18, 6.89, 16.72], [9.88, 8.84, 17.27], [9.87, 6.31, 17.43], [7.21, 9.4, 17.96], [6.2, 7.58, 18.48], [8.91, 10.11, 18.82], [7.9, 6.87, 19.34], [5.24, 8.84, 19.87], [5.23, 6.31, 20.04], [7.93, 9.42, 20.58], [8.9, 7.57, 21.11], [6.22, 10.1, 21.44], [7.18, 6.89, 21.97], [9.91, 8.86, 22.42], [9.88, 6.31, 22.87], [7.22, 9.38, 23.32], [6.15, 7.57, 23.74], [8.88, 0.12, 24.05], [7.57, 6.47, 24.68], [5.23, 8.86, 25.12], [5.11, 6.37, 25.5], [8.13, 0.22, 26.15], [9.46, 8.22, 26.8], [6.26, 9.77, 26.76], [7.47, 7.85, 26.8], [0.45, 9.76, 27.37], [9.97, 1.2, 38.87], [6.67, 2.88, 39.02], [3.65, 1.2, 38.49], [1.78, 2.89, 38.04], [8.54, 2.88, 37.3], [6.1, 1.19, 37.15], [2.82, 1.2, 35.98], [0.89, 2.88, 35.71], [7.99, 1.2, 35.48], [4.85, 2.88, 35.33], [2.69, 1.18, 33.04], [9.59, 2.93, 32.96], [6.57, 1.19, 32.5], [4.67, 2.9, 32.3], [1.42, 3.09, 31.32], [8.88, 1.43, 31.08], [5.71, 1.33, 30.04], [3.7, 2.93, 29.96], [0.88, 1.19, 29.7], [7.81, 2.87, 29.24], [9.97, 4.57, 38.87], [6.67, 6.26, 39.02], [3.65, 4.57, 38.49], [1.78, 6.26, 38.04], [8.54, 6.26, 37.3], [6.1, 4.57, 37.15], [2.82, 4.57, 35.98], [0.89, 6.26, 35.71], [7.99, 4.57, 35.48], [4.85, 6.25, 35.33], [2.72, 4.6, 33.1], [9.55, 6.19, 32.92], [6.59, 4.57, 32.43], [4.71, 6.32, 32.38], [1.47, 6.32, 31.36], [8.91, 4.44, 31.03], [5.7, 4.45, 29.96], [3.81, 6.25, 30.0], [0.79, 4.67, 29.45], [7.63, 6.25, 29.38], [9.97, 7.94, 38.87], [6.67, 9.63, 39.02], [3.65, 7.95, 38.49], [1.78, 9.64, 38.04], [8.54, 9.63, 37.3], [6.1, 7.94, 37.15], [2.82, 7.94, 35.98], [0.89, 9.63, 35.71], [7.99, 7.94, 35.48], [4.85, 9.63, 35.33], [2.69, 7.93, 33.14], [9.53, 9.66, 32.83], [6.64, 7.93, 32.53], [4.69, 9.54, 32.34], [1.45, 9.37, 31.34], [8.95, 7.84, 31.15], [5.65, 8.04, 30.13], [3.75, 9.72, 29.97], [0.73, 7.86, 29.44], [7.69, 9.65, 29.48]], "largest_force_eV_per_A": 0.077}, "notes_on_the_results": {"warnings": ["HfZrO₄'s bare levels, and so the dipole, are those of its partly filled plane, and may be far from a real surface's. So may the line-up, where the crystals hardly bond.", "The joined cell has rearranged, moving an atom of O in HfZrO₄ by 1.7 Å, and another search could end elsewhere."]}, "run_times": ["structure search with the learned potential PET-MAD and D3 (252 atoms): 919 s on 16 vCPUs (AMD EPYC).", "r²SCAN+rVV10 potentials and edges of a bulk crystal in our DFT code (12 atoms): 9 s on 16 vCPUs (AMD EPYC).", "HSE06 band edges of a bulk crystal in our DFT code (12 atoms): 15 s on 16 vCPUs (Intel Xeon).", "r²SCAN+rVV10 relaxation of a slab in our DFT code, 5 runs (60 to 252 atoms): 88 to 2,945 s each on 16 vCPUs (AMD EPYC, Intel Xeon).", "r²SCAN+rVV10 single point of a slab in our DFT code, 2 runs (252 atoms): 562 to 702 s each on 60 vCPUs (Intel Xeon).", "r²SCAN+rVV10 single point of a slab in our DFT code, 3 runs (60 to 192 atoms): 85 to 565 s each on 16 vCPUs (Intel Xeon)."]}